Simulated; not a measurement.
{"series": "Local modes of C_As–H_i(0) across hosts", "what_changes": "the host", "about": "These values are gathered from the members' own records, and the series may have further members that aren't given here. A pair of members is compared in the methods that have both. The methods disagree on it if two put it in opposite orders, each by more than any stated margin, and it's otherwise too close to tell if one is within that margin. Signs are counted likewise. A percentage is null where the mean size is within the margin. Agreement between methods doesn't show that they're right.", "quantities": [{"quantity": "the harmonic wavenumber of the highest local vibrational mode of the defect's light atoms and their neighbours, in cm⁻¹", "methods_and_checks": ["Plane-wave PAW DFT in VASP, by finite displacements, in cells of 64 to 224 sites. Each method relaxes the defect itself, on one fixed lattice. A mode counts as local only outside the host's phonon bands, so a defect with none may still vibrate faster than one whose mode lies in a gap between them. Another method's value is for the mode that is highest in r²SCAN, though it may not be that method's own highest. It's r²SCAN's value times their ratio, which may be from a smaller cell or fewer k-points. A small v is a vacancy. For modes of H, r²SCAN passed a check against 43 measured lines, mostly stretches, in Si, Ge, III–V and II–VI compounds and oxides. Taking the anharmonic fundamental where one is given, it was 3.3% off on average and 12% at worst, and its changes between defects in one host were 15% off, with the right sign in all 61 that were over 3%. Ten of those stretches have only a harmonic value, which was 5% too high on average. With the same anharmonic shifts, HSE06 was about 4% off (mostly too high), PBEsol 6% (mostly too low) and RPBE 3%."], "members": [{"member": "In₀.₅Ga₀.₅As, with In and Ga in alternate (001) planes (the real alloy is mostly random)", "note": "In r²SCAN it lies 968% above the host's phonon bands. The light atom with the largest share is H (93%), which is nearest to C at 1.11 Å. Its form may be metastable in r²SCAN.", "r²SCAN": 2855.0, "HSE06": 2918.0, "PBEsol": 2787.0, "RPBE": 2830.0}, {"member": "zinc-blende AlAs", "note": "In r²SCAN it lies 567% above the host's phonon bands. The light atom with the largest share is H (93%), which is nearest to C at 1.13 Å.", "r²SCAN": 2692.0, "HSE06": 2790.0, "PBEsol": 2684.0, "RPBE": 2700.0}, {"member": "zinc-blende BAs", "note": "In r²SCAN it lies 152% above the host's phonon bands. The light atom with the largest share is H (98%), which is nearest to C at 1.23 Å and B at 1.42 Å.", "r²SCAN": 1845.0, "HSE06": 1890.0, "PBEsol": 1830.0, "RPBE": 1836.0}, {"member": "zinc-blende GaAs", "note": "In r²SCAN it lies 881% above the host's phonon bands. The light atom with the largest share is H (93%), which is nearest to C at 1.11 Å.", "r²SCAN": 2798.0, "HSE06": 2880.0, "PBEsol": 2746.0, "RPBE": 2802.0}], "agreement": {"margin": 10.0, "all methods": {"on_each_member's_sign": {"agree": 4, "disagree": 0}, "on_each_pair's_order": {"agree": 6, "disagree": 0}}, "HSE06 against r²SCAN": {"on_each_member's_sign": {"agree": 4, "disagree": 0}, "on_each_pair's_order": {"agree": 6, "disagree": 0}, "mean_difference": 72.0, "mean_absolute_difference_as_percent_of_the_mean_size": 2.8, "mean_absolute_difference_in_changes_between_members_as_percent_of_their_mean_size": 5.7}, "PBEsol against r²SCAN": {"on_each_member's_sign": {"agree": 4, "disagree": 0}, "on_each_pair's_order": {"agree": 6, "disagree": 0}, "mean_difference": -35.8, "mean_absolute_difference_as_percent_of_the_mean_size": 1.4, "mean_absolute_difference_in_changes_between_members_as_percent_of_their_mean_size": 6.9}, "RPBE against r²SCAN": {"on_each_member's_sign": {"agree": 4, "disagree": 0}, "on_each_pair's_order": {"agree": 6, "disagree": 0}, "mean_difference": -5.5, "mean_absolute_difference_as_percent_of_the_mean_size": 0.5, "mean_absolute_difference_in_changes_between_members_as_percent_of_their_mean_size": 3.6}}}]}